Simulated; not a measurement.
{"material": "P6₃/mcm Y₅Ge₃(10-10) on C2/m BaBiO₃(010)", "family": "metals on semiconductors and insulators", "design": {"substrate": "BaBiO3", "film": "Y5Ge3", "fit": 1}, "method": "One abrupt interface between two stoichiometric slabs in vacuum, at 0 K, with the film strained to the substrate. Indices are on the axes of each space group's standard setting. Each crystal was relaxed beforehand in r²SCAN+rVV10 in VASP. The learned potential PET-MAD ranked its faces and endings, and with D3 chose the arrangement, and but for magnetic metals and some other magnets set the film's thinning and inner displacements and each slab's far face, which DFT holds as they are. r²SCAN+rVV10 in our DFT code (PAW, 480 eV, dipole correction) relaxed up to 6 Å on each side of the interface, and the same atoms of each slab alone, for up to three pairs of endings. The values are those of the pair with the highest work of separation less the cost of its two cuts, which is the potential's less what the bare slabs gain in DFT. Band edges are those of the unstrained bulk crystals in HSE06, plus any spin–orbit shift from r²SCAN in VASP, lined up by the atoms' potentials in each slab's middle, and followed to the interface along any field there.", "check_against_measurements": {"summary": "The barriers were compared with published measurements on 249 pairs, whatever face was measured and with a pair's two barriers related by its measured gap, and were 0.45 eV off for electrons and 0.53 for holes (root mean square), with the largest misses on wide gaps. Their differences between two substrates under one metal beat predicting none, though for electrons only narrowly without the gaps of over 5 eV, but those between two metals on one substrate didn't: they were 0.44 eV off against 0.38, though 70% of those measured at 0.2 eV or more had the right sign. The works were compared with those of 62 pairs, mostly from liquid drops on ceramics or glass and then raised by 28% (the median by which the solid metals' calculated surface energies exceed their liquids' measured surface tensions), and were 0.76 J/m² too high on average, most of all on nitrides, SiC and diamond, and their differences were worse than predicting none (1.04 against 0.54 J/m²). The dipole is unchecked. Where two metals' barriers were calculated to differ by 0.65 eV or more, the measured difference was typically a third of that, so a ranking of metals is the calculation's, and may not hold in real contacts. The 25 electron barriers that were calculated at 0.6 eV or less, with 1.5 eV or more for holes, were 0.5 eV too low on average. About a fifth of the library was added after this comparison: most of its magnets, ordered alloys and semimetals, every crystal of over 24 atoms, and those with Pr, Nd or a noble gas. Eleven electron barriers with those metals, seven of them Cr's, were then 0.77 eV off, or 0.43 without Cr on BN, which was 2.2 eV too low. Three more were stopped unfinished.", "properties": {"electron barrier": {"bar": "missed, with an error in a change of substrate of 0.63 eV, against a bar of 0.40 and 1.31 for predicting no change", "least_change_taken_as_resolved": "0.65 eV"}, "hole barrier": {"bar": "missed, with an error in a change of substrate of 0.80 eV, against a bar of 0.40 and 1.71 for predicting no change", "least_change_taken_as_resolved": "0.8 eV"}}, "failed": {"a barrier's change between two metals on one substrate": "an error of 0.44 eV, against a bar of 0.40 and 0.38 for predicting no change", "work of separation": "an error in a change of 1.04 J/m², against a bar of 0.45 and 0.54 for predicting no change"}}, "known_limit": "Against measurements of liquid metals on crystals with a gap, this method's works of separation did worse than predicting no change. They are those of ideal, clean faces, and can be many times the measured ones, above all on diamond, SiC and nitrides. Our DFT code often warns that a k-mesh, which is shifted off Γ, lacks the crystal's symmetry. For 107 bulk crystals with that warning, the HSE06 gaps were within 0.1 eV of VASP's. Its effect on the slabs is untested.", "warnings": ["Spin–orbit coupling may close or invert BaBiO₃'s gap, which these edges don't allow for, so they may be out by a few tenths of an eV.", "Nothing tests how far the two crystals would react in time, or whether this interface could be grown. Other faces, endings or oxygen contents can give very different values."], "caution": "Some of these results are doubtful; see the notes after them.", "substrate": {"formula": "BaBiO3", "space_group": "C2/m", "lattice_lengths_A": [10.615, 6.133, 6.196], "face": "(010)", "cells_in_the_ending": 1, "outer_planes_before_relaxing": "O₂, Ba₂Bi₂O₂ at 1.6 Å (the cut goes through a plane of O₄, and leaves it partly filled, with O₂)", "on_the_relaxed_bare_face": "each element's outermost atom lies at a depth of 0.0 Å for O, 0.8 Å for Bi and 1.1 Å for Ba", "hse06_gap_eV": 0.59, "r2scan_rvv10_gap_without_spin_orbit_coupling_eV": 0.24, "spin_orbit_coupling_included": true, "bare_ionisation_energy_eV": 5.23, "bare_electron_affinity_eV": 4.65}, "film": {"formula": "Y5Ge3", "space_group": "P6_3/mcm", "lattice_lengths_A": [8.473, 8.473, 6.415], "face": "(10-10)", "cells_in_the_ending": 1, "outer_planes_before_relaxing": "Y₂, Y₂ at 0.7 Å, Ge₂ at 1.1 Å, Ge₂ at 2.7 Å", "on_the_relaxed_bare_face": "each element's outermost atom lies at a depth of 0.0 Å for Y and 0.7 Å for Ge", "note": "The lattice lengths are the unstrained crystal's, and the bare levels the strained film's.", "bare_work_function_eV": 3.03}, "fit": "1 cell of Y₅Ge₃(10-10) on 1 of BaBiO₃(010), with [0001] along [001], in 53.6 Å² and 112 atoms; the film is strained by +2.2% and −3.4% in the plane and +0.4% along its normal", "values": {"electron_barrier_eV": -0.54, "hole_barrier_eV": 1.13, "work_of_separation_J_per_m2": 4.41, "shortest_distance_across_A": 2.13, "interface_dipole_eV": -1.07}, "standard_errors": {"work_of_separation_J_per_m2": 0.03, "electron_barrier_eV": 0.54, "hole_barrier_eV": 0.54, "interface_dipole_eV": 0.55, "shortest_distance_across_A": 0.02}, "definitions": {"electron_barrier_eV": "The substrate's conduction edge less the Fermi level.", "hole_barrier_eV": "The Fermi level less the substrate's valence edge.", "work_of_separation_J_per_m2": "The energy to part the interface into two relaxed slabs, with the film still strained.", "shortest_distance_across_A": "The shortest distance between an atom of the substrate and one of the film.", "interface_dipole_eV": "How far joining raises the film's levels against the substrate's, from where a common vacuum level puts them.", "standard_errors": "Rough allowances for tied endings, a field in a slab, charge in r²SCAN's bands or a semimetal's gap on the k-mesh. They aren't statistical, and leave out the method's own error."}, "search": ["the learned potential PET-MAD, with D3's dispersion, relaxed 48 placings of 6 pairs of endings, and has a work of separation of 4.54 J/m² for this one", "BaBiO₃ ends, before relaxing and in one cell of its face, in O₂, Ba₂Bi₂O₂ at 1.6 Å (the cut goes through a plane of O₄, and leaves it partly filled, with O₂)", "Y₅Ge₃ ends, before relaxing and in one cell of its face, in Y₂, Y₂ at 0.7 Å, Ge₂ at 1.1 Å, Ge₂ at 2.7 Å"], "other_endings": ["in the same DFT with BaBiO₃ ending in another arrangement of the same planes and Y₅Ge₃ ending in Y₂Ge₂, Y₂ at 1.8 Å, Y₂ at 2.4 Å, Ge₂ at 2.9 Å, which ranks 0.12 J/m² behind: electron barrier −0.55 eV, hole barrier 1.14 eV, dipole −1.18 eV and work of separation 4.34 J/m², with a bare ionisation energy of 5.29 eV for BaBiO₃, a bare work function of 2.97 eV for Y₅Ge₃ and Y–O nearest across (its joined cell's furthest atom, of O, moved 2.62 Å; less sure, for charge in r²SCAN's own bands, a negative barrier, a rearranged joined cell and the start of a reaction or of mixing)", "in the same DFT with Y₅Ge₃ ending in Y₂Ge₂, Y₂ at 1.8 Å, Y₂ at 2.4 Å, Ge₂ at 2.9 Å, which ranks 0.27 J/m² behind: electron barrier −0.50 eV, hole barrier 1.09 eV, dipole −1.18 eV and work of separation 4.13 J/m², with a bare work function of 2.97 eV for Y₅Ge₃ and Y–O nearest across (its joined cell's furthest atom, of O, moved 4.26 Å; less sure, for charge in r²SCAN's own bands, a negative barrier, a rearranged joined cell and the start of a reaction or of mixing)", "another pair of endings ties with the first, in this ranking or in the potential's alone, so its values could have come first"], "bonding": "shortest distance across 2.13 Å (Y–O, the film's atom first); contacts within 1.17 times their covalent radii and 0.7 Å of both atoms' shortest: Y–O 14.9 per nm² at 2.13–2.25 Å", "structure": {"cell_A": [[6.196, 0.0, 0.0], [0.05, 8.655, 0.0], [0.0, 0.0, 53.76]], "symbols": "O O Ba Ba Bi Bi O O O O O O Ba Ba Bi Bi O O O O O O Ba Ba Bi Bi O O O O O O Ba Ba Bi Bi O O O O O O Ba Ba Bi Bi O O O O O O Ba Ba Bi Bi O O O O O O Ba Ba Bi Bi O O O O O O Ba Ba Bi Bi O O O O Y Y Ge Ge Y Y Y Y Ge Ge Ge Ge Y Y Y Y Y Y Ge Ge Y Y Y Y Ge Ge Ge Ge Y Y Y Y", "substrate_atoms": 80, "positions_from_the_learned_potential_A": [[0.8, 4.29, 7.48], [4.74, 8.6, 7.43], [5.87, 2.23, 8.5], [6.04, 6.51, 8.46], [2.67, 4.32, 8.28], [3.09, 8.65, 8.59], [3.06, 2.1, 8.61], [2.7, 6.59, 8.55], [1.11, 0.15, 9.45], [4.16, 8.53, 10.36], [1.8, 4.19, 10.24], [4.88, 4.59, 9.99], [3.13, 6.36, 11.53], [3.09, 2.2, 11.56], [6.13, 0.0, 11.53], [0.04, 4.36, 11.52], [0.41, 6.44, 11.6], [5.86, 2.28, 11.49], [4.74, 4.68, 13.01], [1.5, 3.98, 13.01], [4.63, 8.31, 13.11], [1.62, 0.35, 13.11], [0.05, 2.17, 14.59], [6.19, 6.48, 14.59], [3.12, 4.33, 14.59], [3.1, -0.0, 14.59], [3.56, 2.08, 14.59], [2.68, 6.58, 14.59], [1.62, 0.35, 16.08], [4.63, 8.31, 16.08], [1.5, 3.98, 16.17], [4.74, 4.68, 16.17], [3.18, 6.5, 17.66], [3.07, 2.16, 17.66], [0.0, 0.0, 17.66], [0.03, 4.33, 17.66], [0.49, 6.4, 17.66], [5.76, 2.25, 17.66], [4.74, 4.68, 19.15], [1.5, 3.98, 19.15], [4.63, 8.31, 19.24], [1.62, 0.35, 19.24], [0.05, 2.17, 20.73], [6.19, 6.48, 20.73], [3.12, 4.33, 20.73], [3.1, -0.0, 20.73], [3.56, 2.08, 20.73], [2.68, 6.58, 20.73], [1.62, 0.35, 22.21], [4.63, 8.31, 22.21], [1.5, 3.98, 22.31], [4.74, 4.68, 22.31], [3.18, 6.5, 23.79], [3.07, 2.16, 23.79], [0.0, 0.0, 23.79], [0.03, 4.33, 23.79], [0.49, 6.4, 23.79], [5.76, 2.25, 23.79], [4.74, 4.68, 25.28], [1.5, 3.98, 25.28], [4.63, 8.31, 25.37], [1.62, 0.35, 25.37], [6.18, 2.18, 26.67], [6.23, 6.54, 26.82], [3.09, 4.33, 26.77], [3.07, 0.01, 26.85], [3.57, 2.19, 26.88], [2.56, 6.5, 27.11], [0.8, 0.35, 28.43], [4.2, 8.6, 29.64], [1.08, 3.97, 28.56], [4.29, 4.35, 29.1], [2.88, 6.43, 29.82], [2.82, 2.15, 29.58], [6.14, 8.6, 30.25], [6.03, 4.35, 30.18], [0.12, 6.47, 29.82], [3.43, 2.8, 31.97], [2.02, 6.08, 32.65], [4.98, 8.12, 32.77], [1.89, 0.18, 46.33], [5.01, 5.38, 46.33], [1.92, 6.01, 46.12], [5.03, 8.2, 46.11], [1.91, 3.85, 44.41], [5.0, 1.71, 44.41], [3.48, 7.11, 43.73], [0.38, 7.11, 43.74], [5.02, 4.45, 43.51], [1.9, 1.12, 43.51], [1.92, 5.41, 41.74], [4.99, 0.15, 41.75], [3.45, 2.78, 41.34], [0.36, 2.78, 41.34], [5.02, 6.06, 40.69], [1.94, 8.16, 40.69], [1.92, 5.01, 38.89], [4.99, 0.56, 38.89], [1.9, 1.82, 38.89], [5.01, 3.74, 38.89], [1.91, 8.15, 37.07], [5.03, 6.08, 37.07], [3.45, 2.77, 36.43], [0.36, 2.79, 36.3], [5.0, 0.14, 36.09], [1.92, 5.42, 36.08], [1.88, 1.04, 34.46], [5.02, 4.52, 34.46], [3.48, 7.12, 33.96], [0.39, 7.06, 33.8], [4.76, 1.65, 33.21], [2.16, 3.93, 33.24]], "relaxed_positions_A": [[0.8, 4.29, 7.48], [4.74, 8.6, 7.43], [5.87, 2.23, 8.5], [6.04, 6.51, 8.46], [2.67, 4.32, 8.28], [3.09, 8.65, 8.59], [3.06, 2.1, 8.61], [2.7, 6.59, 8.55], [1.11, 0.15, 9.45], [4.16, 8.53, 10.36], [1.8, 4.19, 10.24], [4.88, 4.59, 9.99], [3.13, 6.36, 11.53], [3.09, 2.2, 11.56], [6.13, 0.0, 11.53], [0.04, 4.36, 11.52], [0.41, 6.44, 11.6], [5.86, 2.28, 11.49], [4.74, 4.68, 13.01], [1.5, 3.98, 13.01], [4.63, 8.31, 13.11], [1.62, 0.35, 13.11], [0.05, 2.17, 14.59], [6.19, 6.48, 14.59], [3.12, 4.33, 14.59], [3.1, 0.0, 14.59], [3.56, 2.08, 14.59], [2.68, 6.58, 14.59], [1.62, 0.35, 16.08], [4.63, 8.31, 16.08], [1.5, 3.98, 16.17], [4.74, 4.68, 16.17], [3.18, 6.5, 17.66], [3.07, 2.16, 17.66], [0.0, 0.0, 17.66], [0.03, 4.33, 17.66], [0.49, 6.4, 17.66], [5.76, 2.25, 17.66], [4.74, 4.68, 19.15], [1.5, 3.98, 19.15], [4.63, 8.31, 19.24], [1.62, 0.35, 19.24], [0.05, 2.17, 20.73], [6.19, 6.48, 20.73], [3.12, 4.33, 20.73], [3.1, 0.0, 20.73], [3.56, 2.08, 20.73], [2.68, 6.58, 20.73], [1.62, 0.35, 22.21], [4.63, 8.31, 22.21], [1.5, 3.98, 22.31], [4.74, 4.68, 22.31], [3.18, 6.5, 23.79], [3.07, 2.16, 23.79], [0.0, 0.0, 23.79], [0.03, 4.33, 23.79], [0.49, 6.4, 23.79], [5.76, 2.25, 23.79], [4.74, 4.68, 25.28], [1.5, 3.98, 25.28], [4.63, 8.31, 25.37], [1.62, 0.35, 25.37], [6.19, 2.18, 26.68], [6.22, 6.53, 26.84], [3.09, 4.33, 26.77], [3.07, 0.0, 26.86], [3.56, 2.19, 26.85], [2.56, 6.49, 27.06], [0.84, 0.35, 28.42], [4.21, 8.58, 29.59], [1.07, 3.96, 28.57], [4.27, 4.36, 29.06], [2.87, 6.43, 29.83], [2.8, 2.14, 29.59], [6.14, 8.58, 30.24], [6.0, 4.36, 30.18], [0.11, 6.46, 29.74], [3.47, 2.84, 31.92], [2.04, 6.09, 32.6], [4.98, 8.12, 32.72], [1.9, 0.19, 46.3], [5.02, 5.38, 46.3], [1.93, 6.02, 46.09], [5.04, 8.21, 46.08], [1.92, 3.86, 44.39], [5.01, 1.72, 44.38], [3.49, 7.11, 43.7], [0.4, 7.12, 43.71], [5.03, 4.45, 43.48], [1.91, 1.12, 43.48], [1.93, 5.42, 41.72], [5.0, 0.16, 41.72], [3.47, 2.79, 41.31], [0.37, 2.79, 41.31], [5.03, 6.06, 40.66], [1.95, 8.17, 40.66], [1.93, 5.01, 38.86], [5.0, 0.57, 38.86], [1.91, 1.83, 38.86], [5.02, 3.75, 38.86], [1.92, 8.15, 37.03], [5.05, 6.09, 37.04], [3.47, 2.78, 36.39], [0.37, 2.79, 36.29], [5.02, 0.16, 36.04], [1.92, 5.42, 36.04], [1.89, 1.08, 34.38], [5.04, 4.51, 34.41], [3.48, 7.13, 33.91], [0.4, 7.07, 33.74], [4.77, 1.67, 33.16], [2.17, 3.94, 33.2]], "largest_force_eV_per_A": 0.025}, "notes_on_the_results": {"warnings": ["BaBiO₃'s bare levels, and so the dipole, are those of its partly filled plane, and may be far from a real surface's. So may the line-up, where the crystals hardly bond.", "The Fermi level has reached r²SCAN's own conduction band, whose carriers hold it back, so the barriers are less sure. The edges are read just behind the relaxed atoms.", "A negative barrier's size isn't reliable, since the edges were corrected after the charge had settled, and the k-mesh misses the band's extremum. It means that there is little or no barrier, and that the other is about the gap.", "The joined cell has rearranged, moving an atom of O in BaBiO₃ by 3.3 Å, and another search could end elsewhere.", "The crystals have begun to react or mix, and the values include that. These atoms have lost at least half of their shortest bonds to their own crystal, and are bonded to the other: 2 O of BaBiO₃ (from Bi to Y)."]}, "run_times": ["structure search with the learned potential PET-MAD and D3 (112 atoms): 442 s on 16 vCPUs (AMD EPYC).", "r²SCAN+rVV10 potentials and edges of a bulk crystal in our DFT code (10 atoms): 6 s on 16 vCPUs (Intel Xeon).", "HSE06 band edges of a bulk crystal in our DFT code (10 atoms): 16 s on 16 vCPUs (AMD EPYC).", "r²SCAN+rVV10 relaxation of a slab in our DFT code, 7 runs (32 to 112 atoms): 35 to 344 s each on 16 vCPUs (AMD EPYC, Intel Xeon).", "r²SCAN+rVV10 single point of a slab in our DFT code, 7 runs (32 to 112 atoms): 29 to 430 s each on 16 vCPUs (AMD EPYC, Intel Xeon)."]}